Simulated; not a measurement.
{"formula": "AgPtF5", "space_group": "C2/c", "property": "infrared spectrum", "method": {"name": "r²SCAN, from the harmonic vibrations at Γ and the Born charges", "program": "dft", "known_error": "In our tests of r²SCAN on 200 measured infrared and Raman lines of 41 crystals, half of the frequencies were within 1.6% and nine in ten within 7%, soft ones worst, but no intensity was compared with a measurement."}, "notes": ["By symmetry, the optical modes are 8Ag + 10Bg, seen in Raman spectra alone; and 10Au + 11Bu, seen in infrared spectra alone.", "Only a few kinds of bond are examined in naming a mode's motion, so it may also stretch others.", "The lines are at their harmonic, transverse frequencies. Stability away from Γ wasn't calculated. Intensities are areas, averaged over directions and for a mole of the formula as it's written. A relative one has the largest as 100, and is null where symmetry forbids the line. Brackets give the direction of the field that is absorbed. Only the main shares of the kinetic energy are given.", "The values leave out spin–orbit coupling.", "The remaining notes are on the crystal's structure and ground state.", "r²SCAN puts Cu's and Ag's filled d levels too high, so such a compound's gap is typically 1 to 2 eV too narrow, and can close."], "structure": {"cell": {"a": 8.713, "b": 9.872, "c": 6.387, "beta": 126.97}, "sites": [["Ag", "4e", 0, 0.1294, 0.25], ["Pt", "4c", 0.25, 0.25, 0], ["F", "4e", 0, 0.66, 0.25], ["F", "8f", 0.1381, 0.0827, 0.0117], ["F", "8f", 0.2436, 0.3028, 0.2881]], "relaxed_in": "r²SCAN", "starting_structure": "a guess, made by putting other elements into another crystal's structure, and relaxing or resizing it with learned potentials"}, "values": {"infrared_active_lines": 21, "strongest_line_cm-1": 560, "its_intensity_km_per_mol": 325, "total_intensity_km_per_mol": 1162, "highest_polar_longitudinal_frequency_cm-1": 601, "lines": [{"frequency_cm-1": 50, "symmetry": "Bg", "relative_intensity": null, "raman_active": true, "kinetic_energy": "F 80%, Ag 20%"}, {"frequency_cm-1": 71, "symmetry": "Bu (⊥ b)", "relative_intensity": 2, "raman_active": false, "kinetic_energy": "Ag 53%, Pt 33%"}, {"frequency_cm-1": 72, "symmetry": "Bg", "relative_intensity": null, "raman_active": true, "kinetic_energy": "Ag 67%, F 33%"}, {"frequency_cm-1": 82, "symmetry": "Au (∥ b)", "relative_intensity": 4, "raman_active": false, "kinetic_energy": "Ag 71%, Pt 20%"}, {"frequency_cm-1": 83, "symmetry": "Ag", "relative_intensity": null, "raman_active": true, "kinetic_energy": "Ag 97%"}, {"frequency_cm-1": 92, "symmetry": "Bg", "relative_intensity": null, "raman_active": true, "kinetic_energy": "F 94%"}, {"frequency_cm-1": 99, "symmetry": "Au (∥ b)", "relative_intensity": 0, "raman_active": false, "kinetic_energy": "Pt 72%, F 27%"}, {"frequency_cm-1": 100, "symmetry": "Bg", "relative_intensity": null, "raman_active": true, "kinetic_energy": "Ag 67%, F 33%"}, {"frequency_cm-1": 101, "symmetry": "Bu (⊥ b)", "relative_intensity": 3, "raman_active": false, "kinetic_energy": "Pt 59%, F 21%, Ag 20%"}, {"frequency_cm-1": 114, "symmetry": "Ag", "relative_intensity": null, "raman_active": true, "kinetic_energy": "F 97%"}, {"frequency_cm-1": 117, "symmetry": "Bu (⊥ b)", "relative_intensity": 10, "raman_active": false, "kinetic_energy": "Ag 70%, Pt 20%"}, {"frequency_cm-1": 124, "symmetry": "Ag", "relative_intensity": null, "raman_active": true, "kinetic_energy": "F 100%"}, {"frequency_cm-1": 125, "symmetry": "Bg", "relative_intensity": null, "raman_active": true, "kinetic_energy": "F 63%, Ag 37%"}, {"frequency_cm-1": 165, "symmetry": "Ag", "relative_intensity": null, "raman_active": true, "kinetic_energy": "F 100%"}, {"frequency_cm-1": 166, "symmetry": "Au (∥ b)", "relative_intensity": 0, "raman_active": false, "kinetic_energy": "Pt 61%, F 38%"}, {"frequency_cm-1": 190, "symmetry": "Bg", "relative_intensity": null, "raman_active": true, "kinetic_energy": "F 99%"}, {"frequency_cm-1": 206, "symmetry": "Bu (⊥ b)", "relative_intensity": 1, "raman_active": false, "kinetic_energy": "F 97%"}, {"frequency_cm-1": 221, "symmetry": "Au (∥ b)", "relative_intensity": 0, "raman_active": false, "kinetic_energy": "F 97%"}, {"frequency_cm-1": 232, "symmetry": "Bg", "relative_intensity": null, "raman_active": true, "kinetic_energy": "F 98%"}, {"frequency_cm-1": 235, "symmetry": "Ag", "relative_intensity": null, "raman_active": true, "kinetic_energy": "F 100%"}, {"frequency_cm-1": 238, "symmetry": "Au (∥ b)", "relative_intensity": 1, "raman_active": false, "kinetic_energy": "F 89%"}, {"frequency_cm-1": 240, "symmetry": "Bu (⊥ b)", "relative_intensity": 5, "raman_active": false, "kinetic_energy": "F 87%"}, {"frequency_cm-1": 248, "symmetry": "Bu (⊥ b)", "relative_intensity": 1, "raman_active": false, "kinetic_energy": "F 92%"}, {"frequency_cm-1": 252, "symmetry": "Bu (⊥ b)", "relative_intensity": 6, "raman_active": false, "kinetic_energy": "F 91%"}, {"frequency_cm-1": 285, "symmetry": "Au (∥ b)", "relative_intensity": 1, "raman_active": false, "kinetic_energy": "F 77%, Pt 23%"}, {"frequency_cm-1": 289, "symmetry": "Bu (⊥ b)", "relative_intensity": 7, "raman_active": false, "kinetic_energy": "F 89%"}, {"frequency_cm-1": 312, "symmetry": "Au (∥ b)", "relative_intensity": 3, "raman_active": false, "kinetic_energy": "F 91%"}, {"frequency_cm-1": 368, "symmetry": "Ag", "relative_intensity": null, "raman_active": true, "kinetic_energy": "F 100%"}, {"frequency_cm-1": 482, "symmetry": "Au (∥ b)", "relative_intensity": 2, "raman_active": false, "kinetic_energy": "F 87%", "motion": "stretches Pt–F"}, {"frequency_cm-1": 556, "symmetry": "Bu (⊥ b)", "relative_intensity": 53, "raman_active": false, "kinetic_energy": "F 89%", "motion": "stretches Pt–F"}, {"frequency_cm-1": 557, "symmetry": "Au (∥ b)", "relative_intensity": 31, "raman_active": false, "kinetic_energy": "F 81%, Pt 19%", "motion": "stretches Pt–F"}, {"frequency_cm-1": 559, "symmetry": "Bg", "relative_intensity": null, "raman_active": true, "kinetic_energy": "F 100%", "motion": "stretches Pt–F"}, {"frequency_cm-1": 559, "symmetry": "Ag", "relative_intensity": null, "raman_active": true, "kinetic_energy": "F 100%", "motion": "stretches Pt–F"}, {"frequency_cm-1": 560, "symmetry": "Bu (⊥ b)", "relative_intensity": 100, "raman_active": false, "kinetic_energy": "F 80%, Pt 20%", "motion": "stretches Pt–F"}, {"frequency_cm-1": 561, "symmetry": "Bu (⊥ b)", "relative_intensity": 73, "raman_active": false, "kinetic_energy": "F 83%, Pt 17%", "motion": "stretches Pt–F"}, {"frequency_cm-1": 566, "symmetry": "Bg", "relative_intensity": null, "raman_active": true, "kinetic_energy": "F 100%", "motion": "stretches Pt–F"}, {"frequency_cm-1": 570, "symmetry": "Ag", "relative_intensity": null, "raman_active": true, "kinetic_energy": "F 100%", "motion": "stretches Pt–F"}, {"frequency_cm-1": 571, "symmetry": "Au (∥ b)", "relative_intensity": 53, "raman_active": false, "kinetic_energy": "F 80%, Pt 20%", "motion": "stretches Pt–F"}, {"frequency_cm-1": 582, "symmetry": "Bg", "relative_intensity": null, "raman_active": true, "kinetic_energy": "F 100%", "motion": "stretches Pt–F"}]}, "ground_state": {"method": "r²SCAN", "program": "dft", "energy_above_hull_meV_per_atom": 0, "magnetic_order": "none"}, "notes_on_the_results": {"notes": ["The Born charges, as means over directions and each element's atoms, are 1.29 for Ag, 3.03 for Pt and −0.86 for F. A line's dipole needn't follow from the mean Born charges, since their principal values run from 1.09 to 1.69 for Ag and from −2.14 to −0.12 for F."]}, "run_times": {"this_property": ["r²SCAN DFPT Γ-point phonons, permittivity and Born charges with their ground state (14 atoms, 168 k-points, further k-points of its own for the field's response): 4.0 min on 16 vCPUs (Intel Xeon)."]}}